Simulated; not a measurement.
{"material": "I4/mcm KInTe₂(110) on R-3m BaSiF₆(11-20)", "family": "junctions of semiconductors and insulators", "design": {"substrate": "BaSiF6", "film": "KInTe2", "fit": 1}, "method": "One abrupt interface between two stoichiometric slabs in vacuum, at 0 K, with the film strained to the substrate. Indices are on the axes of each space group's standard setting. Each crystal was relaxed beforehand in r²SCAN+rVV10 in VASP. The learned potential PET-MAD ranked its faces and endings, and with D3 chose the arrangement, and but for magnetic metals and some other magnets set the film's thinning and inner displacements and each slab's far face, which DFT holds as they are. r²SCAN+rVV10 in our DFT code (PAW, 480 eV, dipole correction) relaxed up to 6 Å on each side of the interface, and the same atoms of each slab alone, for up to three pairs of endings. The values are those of the pair with the highest work of separation less the cost of its two cuts, which is the potential's less what the bare slabs gain in DFT. Band edges are those of the unstrained bulk crystals in HSE06, plus any spin–orbit shift from r²SCAN in VASP, lined up by the atoms' potentials in each slab's middle, and followed to the interface along any field there.", "check_against_measurements": {"summary": "The valence offsets were compared with published measurements on 103 pairs, whatever face was measured, and the conduction offsets on 40, many of them derived from measured gaps. They were 0.91 and 0.93 eV off (root mean square). Half of the valence offsets were within 0.38 eV, but 19 missed by over 1 eV, and the worst by 3.9 eV. Sorted afterwards, those with a face that is said to be made neutral by a partly filled plane, or with a warning of a field, did no better than predicting no change, and those with a gap of over 6 eV were about 1.2 eV off. The work and the dipole are unchecked. About a fifth of the library was added after this comparison: most of its magnets, ordered alloys and semimetals, every crystal of over 24 atoms, and those with Pr, Nd or a noble gas.", "properties": {"valence offset": {"bar": "missed, with a mean error in a change of 0.92 eV, against a bar of 0.35 and 1.76 for predicting no change", "least_change_taken_as_resolved": "0.95 eV"}, "conduction offset": {"bar": "missed, with a mean error in a change of 0.70 eV, against a bar of 0.35 and 1.42 for predicting no change", "least_change_taken_as_resolved": "0.95 eV"}}}, "warnings": ["Nothing tests how far the two crystals would react in time, or whether this interface could be grown. Other faces, endings or oxygen contents can give very different values."], "caution": "Some of these results are doubtful; see the notes after them.", "substrate": {"formula": "BaSiF6", "space_group": "R-3m", "lattice_lengths_A": [7.131, 7.131, 6.939], "face": "(11-20)", "cells_in_the_ending": 1, "outer_planes_before_relaxing": "F₂, BaSiF₂ at 1.2 Å, F₂ at 2.4 Å", "on_the_relaxed_bare_face": "each element's outermost atom lies at a depth of 0.0 Å for F, 1.1 Å for Si and 1.3 Å for Ba", "hse06_gap_eV": 10.32, "r2scan_rvv10_gap_without_spin_orbit_coupling_eV": 8.84, "spin_orbit_coupling_included": true, "bare_ionisation_energy_eV": 10.44, "bare_electron_affinity_eV": 0.12}, "film": {"formula": "KInTe2", "space_group": "I4/mcm", "lattice_lengths_A": [8.621, 8.621, 7.336], "face": "(110)", "cells_in_the_ending": 1, "outer_planes_before_relaxing": "K, Te at 0.9 Å (the cut goes through a plane of K₂, and leaves it partly filled, with K)", "on_the_relaxed_bare_face": "each element's outermost atom lies at a depth of 0.0 Å for K, 0.5 Å for Te and 2.7 Å for In", "note": "The lattice lengths are the unstrained crystal's, and the bare levels the strained film's.", "hse06_gap_eV": 1.61, "r2scan_rvv10_gap_without_spin_orbit_coupling_eV": 1.31, "spin_orbit_coupling_included": true, "bare_ionisation_energy_eV": 3.65, "bare_electron_affinity_eV": 2.04}, "fit": "2 cells of KInTe₂(110) on 3 of BaSiF₆(11-20), with [1-1-1] along [0001], in 85.7 Å² and 208 atoms; the film is strained by −0.3% and −3.9% in the plane and +1.3% along its normal", "values": {"valence_offset_eV": 6.12, "conduction_offset_eV": -2.58, "work_of_separation_J_per_m2": 0.32, "shortest_distance_across_A": 2.61, "interface_dipole_eV": -0.67, "alignment": "straddling (type I), with the lower conduction edge in KInTe₂ and the higher valence edge in KInTe₂"}, "standard_errors": {}, "definitions": {"valence_offset_eV": "The film's valence edge less the substrate's.", "conduction_offset_eV": "The film's conduction edge less the substrate's.", "work_of_separation_J_per_m2": "The energy to part the interface into two relaxed slabs, with the film still strained.", "shortest_distance_across_A": "The shortest distance between an atom of the substrate and one of the film.", "interface_dipole_eV": "How far joining raises the film's levels against the substrate's, from where a common vacuum level puts them."}, "search": ["the learned potential PET-MAD, with D3's dispersion, relaxed 32 placings, and has a work of separation of 0.43 J/m² for this one", "BaSiF₆ ends, before relaxing and in one cell of its face, in F₂, BaSiF₂ at 1.2 Å, F₂ at 2.4 Å", "KInTe₂ ends, before relaxing and in one cell of its face, in K, Te at 0.9 Å (the cut goes through a plane of K₂, and leaves it partly filled, with K)"], "other_endings": [], "bonding": "shortest distance across 2.61 Å (K–F, the film's atom first); contacts within 1.17 times their covalent radii and 0.7 Å of both atoms' shortest: K–F 4.7 per nm² at 2.61–2.62 Å, Te–Ba 2.3 per nm² at 4.01–4.02 Å", "structure": {"cell_A": [[3.398, 6.049, 0.0], [-10.769, 6.049, 0.0], [0.0, 0.0, 60.48]], "symbols": "F F Ba Si F F F F F F Ba Si F F F F F F Ba Si F F F F F F Ba Si F F F F F F Ba Si F F F F F F Ba Si F F F F F F Ba Si F F F F F F Ba Si F F F F F F Ba Si F F F F F F Ba Si F F F F F F Ba Si F F F F F F Ba Si F F F F F F Ba Si F F F F F F Ba Si F F F F F F Ba Si F F F F F F Ba Si F F F F F F Ba Si F F F F F F Ba Si F F F F K Te In In Te Te Te K K Te In In Te Te Te K K Te In In Te Te Te K K Te In In Te Te Te K K Te In In Te Te Te K K Te In In Te Te Te K K Te In In Te Te Te K K Te In In Te Te Te K", "substrate_atoms": 144, "positions_from_the_learned_potential_A": [[-2.64, 6.67, 6.95], [-9.46, 5.42, 6.96], [-5.38, 3.02, 8.23], [-8.41, 6.05, 8.09], [-7.62, 4.52, 8.11], [-4.47, 7.57, 8.11], [-9.45, 5.48, 9.32], [-2.63, 6.62, 9.32], [-3.26, 9.61, 10.58], [-5.43, 8.54, 10.58], [-6.05, 6.05, 11.72], [-4.35, 9.07, 11.78], [-3.64, 7.54, 11.77], [-5.05, 10.61, 11.76], [-5.43, 8.54, 12.95], [-3.26, 9.61, 12.95], [-2.6, 6.58, 14.14], [-9.49, 5.51, 14.14], [-1.99, 9.07, 15.33], [-8.41, 6.05, 15.33], [-7.7, 4.51, 15.33], [-4.39, 7.59, 15.33], [-9.49, 5.51, 16.52], [-2.6, 6.58, 16.52], [-3.26, 9.61, 17.71], [-5.43, 8.54, 17.71], [-6.05, 6.05, 18.9], [-4.35, 9.07, 18.9], [-3.64, 7.53, 18.9], [-5.05, 10.62, 18.9], [-5.43, 8.54, 20.09], [-3.26, 9.61, 20.09], [-2.6, 6.58, 21.28], [-9.49, 5.51, 21.28], [-1.99, 9.07, 22.45], [-8.4, 6.04, 22.45], [-7.7, 4.51, 22.47], [-4.39, 7.58, 22.48], [-9.49, 5.49, 23.65], [-2.6, 6.59, 23.66], [-3.31, 9.65, 24.94], [-5.41, 8.51, 24.94], [-6.05, 6.07, 25.98], [-4.36, 9.08, 26.15], [-3.56, 7.55, 26.15], [-5.14, 10.6, 26.16], [-5.38, 8.46, 27.31], [-3.29, 9.69, 27.3], [-7.36, 6.67, 6.95], [-0.02, 5.42, 6.96], [-6.71, 9.07, 8.23], [1.04, 6.05, 8.09], [1.83, 4.52, 8.11], [-9.19, 7.57, 8.11], [-0.01, 5.48, 9.32], [-7.35, 6.62, 9.32], [-7.99, 9.61, 10.58], [0.62, 2.49, 10.58], [-7.37, 12.1, 11.72], [-9.07, 9.07, 11.78], [-8.37, 7.54, 11.77], [1.0, 4.56, 11.76], [0.61, 2.49, 12.95], [-7.98, 9.61, 12.95], [-7.32, 6.58, 14.14], [-0.05, 5.51, 14.14], [-6.71, 9.07, 15.33], [1.04, 6.05, 15.33], [1.74, 4.51, 15.33], [-9.11, 7.59, 15.33], [-0.05, 5.51, 16.52], [-7.32, 6.58, 16.52], [-7.98, 9.61, 17.71], [0.61, 2.49, 17.71], [-7.37, 12.1, 18.9], [-9.07, 9.07, 18.9], [-8.36, 7.53, 18.9], [0.99, 4.57, 18.9], [0.61, 2.49, 20.09], [-7.98, 9.61, 20.09], [-7.32, 6.58, 21.28], [-0.05, 5.51, 21.28], [-6.7, 9.06, 22.42], [1.04, 6.05, 22.45], [1.75, 4.52, 22.48], [-9.12, 7.58, 22.48], [-0.04, 5.51, 23.66], [-7.33, 6.58, 23.66], [-8.02, 9.63, 24.88], [0.62, 2.47, 24.88], [-7.37, 12.1, 25.89], [1.69, 3.02, 26.07], [-8.31, 7.54, 26.08], [0.94, 4.55, 26.1], [0.65, 2.42, 27.25], [-8.01, 9.67, 27.24], [2.08, 6.67, 6.95], [-4.74, 5.42, 6.96], [-0.66, 3.02, 8.23], [-3.68, 6.05, 8.09], [-2.9, 4.52, 8.11], [0.25, 7.57, 8.11], [-4.73, 5.48, 9.32], [2.09, 6.62, 9.32], [-1.94, 3.56, 10.58], [-4.11, 2.49, 10.58], [-1.32, 6.05, 11.72], [-3.02, 3.02, 11.78], [-2.32, 1.49, 11.77], [-3.72, 4.56, 11.76], [-4.11, 2.49, 12.95], [-1.94, 3.56, 12.95], [2.12, 6.58, 14.14], [-4.77, 5.51, 14.14], [-0.66, 3.02, 15.33], [-3.69, 6.05, 15.33], [-2.98, 4.51, 15.33], [0.33, 7.59, 15.33], [-4.77, 5.51, 16.52], [2.12, 6.58, 16.52], [-1.94, 3.56, 17.71], [-4.11, 2.49, 17.71], [-1.32, 6.05, 18.9], [-3.02, 3.02, 18.9], [-2.32, 1.48, 18.9], [-3.73, 4.57, 18.9], [-4.11, 2.49, 20.09], [-1.94, 3.56, 20.09], [2.12, 6.58, 21.28], [-4.77, 5.51, 21.28], [-0.67, 3.03, 22.42], [-3.68, 6.05, 22.45], [-2.98, 4.51, 22.48], [0.33, 7.59, 22.48], [-4.77, 5.51, 23.66], [2.12, 6.6, 23.65], [-1.97, 3.59, 24.93], [-4.08, 2.46, 24.95], [-1.32, 6.04, 25.98], [-3.01, 3.03, 26.15], [-2.24, 1.5, 26.15], [-3.82, 4.55, 26.16], [-4.08, 2.42, 27.31], [-1.98, 3.64, 27.3], [-1.83, 3.04, 53.53], [-3.68, 6.07, 53.05], [-5.43, 6.07, 50.81], [-1.92, 6.07, 50.81], [-0.11, 3.91, 50.76], [-3.56, 2.17, 50.76], [-3.68, 6.07, 48.62], [-5.38, 3.05, 47.72], [-1.83, 3.05, 47.69], [-0.14, 6.07, 46.82], [-1.9, 6.08, 44.62], [-5.46, 6.06, 44.62], [-3.66, 3.9, 44.62], [-3.7, 8.24, 44.62], [-0.14, 6.07, 42.42], [-1.83, 3.05, 41.54], [-5.38, 3.05, 41.52], [-3.68, 6.07, 40.64], [-5.44, 6.08, 38.44], [-1.92, 6.06, 38.44], [-0.12, 3.9, 38.44], [-3.56, 2.19, 38.44], [-3.68, 6.07, 36.24], [-5.38, 3.05, 35.36], [-1.83, 3.05, 35.34], [-0.14, 6.06, 34.46], [-1.9, 6.05, 32.25], [-5.45, 6.08, 32.24], [-3.67, 3.9, 32.32], [-3.68, 8.23, 32.33], [-0.15, 6.05, 30.05], [-5.39, 3.03, 29.44], [-5.52, 9.09, 53.53], [0.01, 0.02, 53.05], [1.65, 6.07, 50.81], [-9.01, 6.07, 50.81], [-3.79, 9.96, 50.76], [-7.25, 8.22, 50.76], [0.01, 0.02, 48.62], [1.71, 3.05, 47.72], [-5.52, 9.1, 47.69], [-7.22, 6.07, 46.82], [-8.98, 6.08, 44.62], [1.63, 6.06, 44.62], [-7.34, 9.95, 44.62], [-0.01, 2.19, 44.62], [-7.22, 6.07, 42.42], [-5.52, 9.1, 41.54], [1.71, 3.05, 41.52], [0.0, 0.02, 40.64], [1.64, 6.08, 38.44], [-9.0, 6.06, 38.44], [-3.8, 9.95, 38.44], [-7.24, 8.24, 38.44], [0.01, 0.02, 36.24], [1.71, 3.05, 35.36], [-5.52, 9.1, 35.34], [-7.21, 6.07, 34.45], [-8.97, 6.07, 32.24], [1.62, 6.06, 32.24], [-7.33, 9.96, 32.33], [-0.02, 2.17, 32.34], [-7.21, 6.09, 30.04], [1.69, 3.04, 29.54]], "relaxed_positions_A": [[-2.64, 6.67, 6.95], [-9.46, 5.42, 6.96], [-5.38, 3.02, 8.23], [-8.41, 6.05, 8.09], [-7.62, 4.52, 8.11], [-4.47, 7.57, 8.11], [-9.45, 5.48, 9.32], [-2.63, 6.62, 9.32], [-3.26, 9.61, 10.58], [-5.43, 8.54, 10.58], [-6.05, 6.05, 11.72], [-4.35, 9.07, 11.78], [-3.64, 7.54, 11.77], [-5.05, 10.61, 11.76], [-5.43, 8.54, 12.95], [-3.26, 9.61, 12.95], [-2.6, 6.58, 14.14], [-9.49, 5.51, 14.14], [-1.99, 9.07, 15.33], [-8.41, 6.05, 15.33], [-7.7, 4.51, 15.33], [-4.39, 7.59, 15.33], [-9.49, 5.51, 16.52], [-2.6, 6.58, 16.52], [-3.26, 9.61, 17.71], [-5.43, 8.54, 17.71], [-6.05, 6.05, 18.9], [-4.35, 9.07, 18.9], [-3.64, 7.53, 18.9], [-5.05, 10.62, 18.9], [-5.43, 8.54, 20.09], [-3.26, 9.61, 20.09], [-2.6, 6.58, 21.28], [-9.49, 5.51, 21.28], [-1.99, 9.07, 22.5], [-8.41, 6.05, 22.46], [-7.71, 4.51, 22.46], [-4.39, 7.59, 22.46], [-9.49, 5.51, 23.65], [-2.59, 6.57, 23.65], [-3.29, 9.63, 24.87], [-5.42, 8.51, 24.88], [-6.07, 6.07, 26.06], [-4.35, 9.07, 26.09], [-3.57, 7.53, 26.07], [-5.12, 10.6, 26.08], [-5.38, 8.47, 27.24], [-3.27, 9.67, 27.22], [-7.36, 6.67, 6.95], [-0.02, 5.42, 6.96], [-6.71, 9.07, 8.23], [1.04, 6.05, 8.09], [1.83, 4.52, 8.11], [-9.19, 7.57, 8.11], [-0.01, 5.48, 9.32], [-7.35, 6.62, 9.32], [-7.99, 9.61, 10.58], [0.62, 2.49, 10.58], [-7.37, 12.1, 11.72], [-9.07, 9.07, 11.78], [-8.37, 7.54, 11.77], [1.0, 4.56, 11.76], [0.61, 2.49, 12.95], [-7.98, 9.61, 12.95], [-7.32, 6.58, 14.14], [-0.05, 5.51, 14.14], [-6.71, 9.07, 15.33], [1.04, 6.05, 15.33], [1.74, 4.51, 15.33], [-9.11, 7.59, 15.33], [-0.05, 5.51, 16.52], [-7.32, 6.58, 16.52], [-7.98, 9.61, 17.71], [0.61, 2.49, 17.71], [-7.37, 12.1, 18.9], [-9.07, 9.07, 18.9], [-8.36, 7.53, 18.9], [0.99, 4.57, 18.9], [0.61, 2.49, 20.09], [-7.98, 9.61, 20.09], [-7.32, 6.58, 21.28], [-0.05, 5.51, 21.28], [-6.7, 9.06, 22.47], [1.03, 6.05, 22.46], [1.74, 4.52, 22.47], [-9.11, 7.59, 22.46], [-0.04, 5.52, 23.65], [-7.33, 6.58, 23.65], [-8.0, 9.64, 24.83], [0.63, 2.46, 24.83], [-7.37, 12.1, 25.97], [1.7, 3.03, 26.02], [-8.32, 7.55, 26.02], [0.94, 4.55, 26.03], [0.65, 2.42, 27.19], [-8.01, 9.68, 27.19], [2.08, 6.67, 6.95], [-4.74, 5.42, 6.96], [-0.66, 3.02, 8.23], [-3.68, 6.05, 8.09], [-2.9, 4.52, 8.11], [0.25, 7.57, 8.11], [-4.73, 5.48, 9.32], [2.09, 6.62, 9.32], [-1.94, 3.56, 10.58], [-4.11, 2.49, 10.58], [-1.32, 6.05, 11.72], [-3.02, 3.02, 11.78], [-2.32, 1.49, 11.77], [-3.72, 4.56, 11.76], [-4.11, 2.49, 12.95], [-1.94, 3.56, 12.95], [2.12, 6.58, 14.14], [-4.77, 5.51, 14.14], [-0.66, 3.02, 15.33], [-3.69, 6.05, 15.33], [-2.98, 4.51, 15.33], [0.33, 7.59, 15.33], [-4.77, 5.51, 16.52], [2.12, 6.58, 16.52], [-1.94, 3.56, 17.71], [-4.11, 2.49, 17.71], [-1.32, 6.05, 18.9], [-3.02, 3.02, 18.9], [-2.32, 1.48, 18.9], [-3.73, 4.57, 18.9], [-4.11, 2.49, 20.09], [-1.94, 3.56, 20.09], [2.12, 6.58, 21.28], [-4.77, 5.51, 21.28], [-0.67, 3.04, 22.47], [-3.68, 6.05, 22.46], [-2.99, 4.51, 22.46], [0.33, 7.59, 22.46], [-4.77, 5.52, 23.65], [2.13, 6.58, 23.65], [-1.95, 3.59, 24.88], [-4.08, 2.47, 24.88], [-1.3, 6.03, 26.07], [-3.02, 3.04, 26.09], [-2.26, 1.5, 26.07], [-3.8, 4.57, 26.06], [-4.1, 2.43, 27.22], [-1.98, 3.63, 27.24], [-1.83, 3.02, 53.45], [-3.68, 6.05, 52.97], [-5.43, 6.06, 50.74], [-1.93, 6.06, 50.74], [-0.11, 3.9, 50.69], [-3.56, 2.16, 50.69], [-3.68, 6.06, 48.54], [-5.38, 3.04, 47.65], [-1.83, 3.04, 47.62], [-0.14, 6.06, 46.74], [-1.9, 6.07, 44.54], [-5.46, 6.05, 44.55], [-3.66, 3.89, 44.55], [-3.7, 8.23, 44.54], [-0.14, 6.06, 42.35], [-1.83, 3.04, 41.47], [-5.38, 3.04, 41.44], [-3.68, 6.06, 40.57], [-5.44, 6.07, 38.37], [-1.92, 6.05, 38.37], [-0.12, 3.89, 38.37], [-3.56, 2.18, 38.36], [-3.68, 6.06, 36.17], [-5.38, 3.04, 35.29], [-1.83, 3.04, 35.26], [-0.14, 6.06, 34.34], [-1.9, 6.07, 32.14], [-5.45, 6.04, 32.14], [-3.63, 3.89, 32.2], [-3.72, 8.23, 32.2], [-0.14, 6.04, 29.91], [-5.38, 3.03, 29.41], [-5.52, 9.07, 53.45], [0.01, 0.0, 52.97], [1.65, 6.06, 50.74], [-9.01, 6.06, 50.74], [-3.79, 9.95, 50.69], [-7.25, 8.21, 50.69], [0.01, 0.01, 48.54], [1.71, 3.04, 47.65], [-5.52, 9.09, 47.62], [-7.22, 6.06, 46.74], [-8.98, 6.07, 44.54], [1.62, 6.05, 44.55], [-7.34, 9.94, 44.55], [-0.01, 2.18, 44.54], [-7.22, 6.06, 42.35], [-5.52, 9.08, 41.47], [1.71, 3.04, 41.44], [0.0, 0.01, 40.57], [1.64, 6.07, 38.37], [-9.0, 6.05, 38.37], [-3.8, 9.94, 38.37], [-7.24, 8.23, 38.36], [0.01, 0.01, 36.17], [1.71, 3.04, 35.29], [-5.52, 9.09, 35.26], [-7.21, 6.06, 34.34], [-8.98, 6.09, 32.16], [1.62, 6.02, 32.16], [-7.29, 9.95, 32.22], [-0.06, 2.17, 32.23], [-7.22, 6.08, 29.91], [1.7, 3.03, 29.51]], "largest_force_eV_per_A": 0.164}, "notes_on_the_results": {"warnings": ["KInTe₂'s bare levels, and so the dipole, are those of its partly filled plane, and may be far from a real surface's. So may the line-up, where the crystals hardly bond."]}, "run_times": ["structure search with the learned potential PET-MAD and D3 (208 atoms): 780 s on 16 vCPUs (AMD EPYC).", "r²SCAN+rVV10 potentials and edges of a bulk crystal in our DFT code, 2 runs (8 atoms): 5 to 7 s each on 16 vCPUs (AMD EPYC, Intel Xeon).", "HSE06 band edges of a bulk crystal in our DFT code, 2 runs (8 atoms): 8 to 10 s each on 16 vCPUs (AMD EPYC).", "r²SCAN+rVV10 relaxation of a slab in our DFT code, 3 runs (64 to 208 atoms): 41 to 1,624 s each on 16 vCPUs (AMD EPYC).", "r²SCAN+rVV10 single point of a slab in our DFT code, 3 runs (64 to 208 atoms): 71 to 402 s each on 16 vCPUs (Intel Xeon)."]}